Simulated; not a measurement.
{"film": "amorphous InGaZnO₄ (cooled at 3 K/ps)", "defect": "one F in place of an O", "series": "F atoms in place of O in amorphous InGaZnO₄ (cooled at 3 K/ps), from site to site", "method": "Plane-wave PAW DFT in our DFT code, at the one k-point (¼, ¼, ¼) and at the film's own fixed lattice. r²SCAN found the structures, with the middle of a smooth cutoff at 330 eV in the searches and then at 540 eV. HSE06, DD-PBE0 and HISS are single points at those structures, at 510 eV. DD-PBE0 has 1/ε∞ = 0.275 of exact exchange, by the film's calculated ε∞, and HISS is a double range-separated hybrid. An even number of electrons was relaxed without spin, and then tested for a lower magnetic state in r²SCAN, but not in the hybrids. \"HSE06, relaxed\" is no single point, but has each structure converged again in HSE06. At each charge DFT relaxed starting structures about the site. Where a first round of those gave a form of the wanted sort, with an even number of electrons, a learned potential proposed more. The lowest form of that sort was taken, which needn't be the lowest in the cell. Where hops were searched, it then settled, step by step, into any lower minimum that it reaches with its charge kept, either over less than 0.2 eV or, if that minimum is no hop away, by a way no higher than its lowest hop. The film wasn't annealed about it. At +1 it's the ion F⁻ at the chosen O's site, or within 2.5 Å of it. At −1, r²SCAN searched for a form that traps two further electrons on metals, of which one lies within 4.2 Å of that site or of the ion. Where there is none, or the level (+1/−1) lies over the conduction edge, it's a shallow donor as far as this search shows, and any such trap is at most metastable. Its starts had the ion at or beside its site, so that form and level are for an ion that has had no time to diffuse away. Parting into a neutral vacancy and a distant ion is often lower, and is estimated apart, where both were calculated. That adds the vacancy's formation energy to that of the added ion that is its cell's lowest in r²SCAN, with no interaction or barrier. Charge 0 wasn't searched, since all three traps of one electron that we tested gave it to the band in a larger cell. A hop moves the defect by over 1.5 Å, or changes which anions are bonded to each other. It keeps its charge all the way, and in r²SCAN has a barrier back of at least 0.15 eV. Ways on which the charge leaves for a band weren't aimed at, and don't count. A move of under 2.5 Å counts only if the ion both loses a metal and gains one. Changing places with an O was hardly searched. A hop may only cross the void that it's in, and leaving that can take several times as much, so the lowest doesn't show how mobile it is. Its hops were aimed at places between the film's atoms. Most leave its own site vacant, though an O may move in. Those by way of a second vacancy, which may be far lower, weren't searched. A hop's barrier is r²SCAN's highest saddle over the start, with no zero-point energy or correction for images. Where it has several, those within 0.1 eV of that one were tested too, and some lower ones, as where its prefactor is large. Its rate adds the waiting time over any of them that lengthens the wait by a quarter or more in some method. An untested one may still be the slowest. A rate is along that one way, and counts no time in any minimum but the start. A hop's end may fall further. A single hop may be undone, so these aren't the activation energies of diffusion. Climbing-image nudged elastic bands (NEBs) ran towards the likeliest neighbouring minima. A saddle was sought at each hump, and any that converged was relaxed down both sides, until saddles, or NEBs with no hump, joined the two ends, or a few rounds had run. The lowest hops found are given, with each sort of end in turn. Rates are from harmonic transition-state theory with quantum modes and no thermal expansion, times Skodje and Truhlar's tunnelling factor for a parabolic barrier. A prefactor is one saddle's rate divided by exp(−barrier/kT), so it includes the zero-point energy, which the barrier leaves out. Every method's rate has r²SCAN's prefactor, in which any other mode within 15 cm⁻¹ of zero counts as 15. The modes are the whole cell's, at the lower cutoff. Structures and charges are r²SCAN's. A way that was still unjoined after a few rounds of NEBs was dropped, unless those put it under every joined hop, in which case more were run. In, Ga and Zn count as bonded to O, F or N within 2.65, 2.35 and 2.5 Å, and to Cl within 0.35 more. Two anions are bonded within 2.1 Å, or 2.3 with Cl. A metal's count of O leaves out an added O₂. Its bond to O is broken or made if it passes that length by 0.15 Å on both sides.", "film's_making": "The film is modelled by 8 cubic, periodic and stoichiometric cells of 168 atoms, with no surface and no hydrogen of their own. A learned potential cooled each from a melt, at 3 K/ps from 1,900 to 700 K, at no pressure. r²SCAN relaxed the cells to zero pressure, though a cube keeps a shear stress of about 1 GPa, and aged them: it put a vacancy (neutral, and +2) or a proton at each O, or a hydride beside each metal atom, relaxed, undid that and relaxed again, and kept any form that was over 0.04 eV lower with no O–O or metal–metal bond. A wider search can still find lower ones. A sputtered or ALD film isn't made so, and its structure may differ.", "known_errors": "At 14 sites of seven such defects in two compositions, r²SCAN's search was repeated with about twice the starts and paths. Two, of F and Cl in an O's place, found lower starts and hadn't ended. Of the others' 14 lowest barriers, eight stayed within 0.05 eV, and six fell, by 3 to 23%, so a lower hop is often missed. Converged again in cells four times as large, in r²SCAN at the lower cutoff, 13 barriers moved by 0.06 eV (root mean square; 4% of their mean), and one of them by about 20%. Another, which moves 26 atoms, didn't converge there. At the same structures, 94 r²SCAN barriers, none of them O₂'s, differed in VASP by 0.05 eV (root mean square; 4% of their mean), and the oxide ion's by 9%. Against the RPA at the same structures, 131 barriers of F, Cl, N₂ and the oxide ion differed by 8% in r²SCAN, 4% in HSE06, 5% in DD-PBE0 and 14% in HISS (root mean squares, over their mean of 1.3 eV). These defects' prefactors weren't tested, and nor was the harmonic approximation.", "lab_check": "We know of no measured barrier or rate that is surely this defect's, so these values are unchecked.", "cell": {"atoms": "In24 Ga24 Zn24 O96", "side_Å": 12.8, "film's_density_g/cm³": 5.88}, "site": "cell 8, site 156 (In3Zn), an O that was chosen at random, apart from its cell's others", "charges": [{"charge": "+1", "start": {"it_is": "a fluoride ion", "its_anions": [{"atom": "F", "its_metals_(and_how_many_O_each_has)": "Zn at 2.03 Å (3 O), In at 2.12 Å (5 O)", "Bader_charge_e": -0.8}]}, "search": "18 relaxations at neighbouring places, 14 NEBs and 9 saddles, some of which may be the same", "hops": [{"hop": "F moves to another place", "its_move_Å": 4.07, "its_metals": {"kept": "In", "lost": "Zn", "gained": "InZn"}, "from_its_site_at_the_start_and_the_end_Å": [0.2, 4.1], "an_O_ends_within_1_Å_of_where_it_was": false, "saddles_on_the_way": 1, "film's_change": {"furthest_move": "F by 4.07 Å", "move_over_0.5_Å": "1 F, 10 O, 2 Zn, 2 In and 2 Ga", "bonds_broken": "2 In–O, 1 Ga–O and 4 Zn–O", "bonds_made": "4 In–O, 1 Ga–O and 2 Zn–O"}, "saddle": {"its_unstable_mode_moves_most": "F", "its_anions": [{"atom": "F", "its_metals_(and_how_many_O_each_has)": "In at 2.15 Å (5 O), Ga at 2.20 Å (4 O)", "Bader_charge_e": -0.8}], "atoms_within_3.5_Å_of_the_moving_F_xyz": "F 0.00 0.00 0.00; In 1.08 0.06 -1.85; Ga 0.95 1.77 0.88; O 2.29 0.83 -0.10; Zn -2.01 -1.51 0.01; O -0.73 2.50 0.34; O -2.10 -0.41 -1.59; O -2.42 0.00 1.22; In -2.34 1.36 -0.42; O -0.58 -2.73 0.36; O 2.31 -1.83 -1.24; Ga 0.01 -2.47 2.06; In 3.02 -1.05 0.57; O 0.26 -1.57 -2.85; O 1.18 1.38 2.71; In 0.65 -3.10 -1.36; O 1.84 -2.21 1.96", "imaginary_wavenumber_cm⁻¹": 49}, "end": {"it_is": "a fluoride ion", "its_anions": [{"atom": "F", "its_metals_(and_how_many_O_each_has)": "In at 2.23 Å (5 O), Zn at 2.30 Å (4 O), In at 2.35 Å (5 O)", "Bader_charge_e": -0.81}]}, "end_over_the_start_eV": {"r²SCAN": 1.23, "HSE06": 1.44, "DD-PBE0": 1.47, "HISS": 1.62, "HSE06, relaxed": 1.41}, "barrier_eV": {"r²SCAN": 2.41, "HSE06": 2.45, "DD-PBE0": 2.47, "HISS": 2.54, "HSE06, relaxed": 2.46}, "barrier's_range_across_methods": {"eV": 0.13, "percent_of_their_mean": 5}, "zero-point_change_eV": -0.01, "rates": {"100 °C": {"prefactor_THz": 31.0, "log10_of_the_rate_per_second": {"r²SCAN": -19.1, "HSE06": -19.7, "DD-PBE0": -19.9, "HISS": -20.8, "HSE06, relaxed": -19.7}, "range_in_decades": 1.7}, "250 °C": {"prefactor_THz": 32.0, "log10_of_the_rate_per_second": {"r²SCAN": -9.8, "HSE06": -10.1, "DD-PBE0": -10.3, "HISS": -11.0, "HSE06, relaxed": -10.2}, "range_in_decades": 1.2}, "400 °C": {"prefactor_THz": 32.0, "log10_of_the_rate_per_second": {"r²SCAN": -4.6, "HSE06": -4.9, "DD-PBE0": -5.0, "HISS": -5.5, "HSE06, relaxed": -4.9}, "range_in_decades": 0.9}}, "notes": ["Much of the cell rearranges on the way, so its barrier and prefactor may depend strongly on the cell's size."]}], "barriers_of_the_other_hops_that_were_found,_in_r²SCAN_at_the_lower_cutoff_eV": [2.45, 2.73]}], "note_on_the_runs": "A run of rough relaxations has up to four, with the time of all and the steps of the longest.", "run_times": ["rough r²SCAN relaxations of a search, in our DFT code, 5 runs (168 atoms): 729 to 2,964 s each on 4 vCPUs (AMD EPYC, Intel Xeon).", "rough r²SCAN bands, with their saddles and descents, in our DFT code, 14 runs (168 atoms): 240 to 4,408 s each on 4 vCPUs (AMD EPYC, Intel Xeon).", "r²SCAN saddle search and single point, in our DFT code (168 atoms): 266 s on 8 vCPUs (AMD EPYC).", "single points in HSE06, DD-PBE0, HISS, with the search for lower states, in our DFT code, 2 runs (168 atoms): 42 to 62 s each on one H100.", "HSE06 saddle search and single point, in our DFT code (168 atoms): 36 s on one H100.", "r²SCAN relaxation and single point, in our DFT code (168 atoms): 491 s on 8 vCPUs (Intel Xeon).", "HSE06 relaxation and single point, in our DFT code (168 atoms): 27 s on one H100.", "the whole cell's rough r²SCAN force constants, by finite differences, in our DFT code, 2 runs (168 atoms): 18,010 to 22,475 s each on 4 vCPUs (AMD EPYC)."]}